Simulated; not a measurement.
{"series": "The size of Se on a site of O in crystals with a gap, at the charge -1", "what_changes": "the host", "about": "These values are gathered from the members' own records, and the series may have further members that aren't given here. A pair of members is compared in the methods that have both. The methods disagree on it if two put it in opposite orders, each by more than any stated margin, and it's otherwise too close to tell if one is within that margin. Signs are counted likewise. A percentage is null where the mean size is within the margin. Agreement between methods doesn't show that they're right.", "quantities": [{"quantity": "the relaxation volume with the Fermi level tied to the valence band's edge, in Å³", "methods_and_checks": ["Plane-wave PAW DFT, from supercells' stresses, with each method on its own lattice. Against measurements, and as a share of their mean size, HSE06 missed the volumes of 12 dopants in Si, Ge, GaAs and diamond by 20% on average, the pressure shifts of 16 levels in Si, Ge, GaAs and InP by 19%, and the traceless dipoles of 6 defects in Si and diamond by 26%, with every clear sign right. Most of those levels' shifts are largely the band's own. No other host was checked, and so no oxide or nitride."], "members": [{"member": "monoclinic HfO2", "HSE06": 9.2, "DD-r²SCAN": 9.6, "r²SCAN": 9.3}, {"member": "monoclinic ZrO2", "HSE06": 8.2, "DD-r²SCAN": 7.9, "r²SCAN": 7.6}], "agreement": {"margin": 0.7, "all methods": {"on_each_member's_sign": {"agree": 2, "disagree": 0}, "on_each_pair's_order": {"agree": 1, "disagree": 0}}, "DD-r²SCAN against HSE06": {"on_each_member's_sign": {"agree": 2, "disagree": 0}, "on_each_pair's_order": {"agree": 1, "disagree": 0}, "mean_difference": 0.05, "mean_absolute_difference_as_percent_of_the_mean_size": 4.0, "mean_absolute_difference_in_changes_between_members_as_percent_of_their_mean_size": 70.0}, "r²SCAN against HSE06": {"on_each_member's_sign": {"agree": 2, "disagree": 0}, "on_each_pair's_order": {"agree": 1, "disagree": 0}, "mean_difference": -0.25, "mean_absolute_difference_as_percent_of_the_mean_size": 4.0, "mean_absolute_difference_in_changes_between_members_as_percent_of_their_mean_size": 70.0}}}]}